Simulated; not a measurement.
{"film": "amorphous In–Ga–Zn oxide (In:Ga:Zn = 1:1:2)", "defect": "one F in place of an O", "series": "F atoms in place of O in amorphous In–Ga–Zn oxide (In:Ga:Zn = 1:1:2), from site to site", "method": "Plane-wave PAW DFT in our DFT code, at the one k-point (¼, ¼, ¼) and at the film's own fixed lattice. r²SCAN found the structures, with the middle of a smooth cutoff at 330 eV in the searches and then at 540 eV. HSE06, DD-PBE0 and HISS are single points at those structures, at 510 eV. DD-PBE0 has 1/ε∞ = 0.28 of exact exchange, by the film's calculated ε∞, and HISS is a double range-separated hybrid. An even number of electrons was relaxed without spin, and then tested for a lower magnetic state in r²SCAN, but not in the hybrids. \"HSE06, relaxed\" is no single point, but has each structure converged again in HSE06. At each charge DFT relaxed starting structures about the site. Where a first round of those gave a form of the wanted sort, with an even number of electrons, a learned potential proposed more. The lowest form of that sort was taken, which needn't be the lowest in the cell. Where hops were searched, it then settled, step by step, into any lower minimum that it reaches with its charge kept, either over less than 0.2 eV or, if that minimum is no hop away, by a way no higher than its lowest hop. The film wasn't annealed about it. At +1 it's the ion F⁻ at the chosen O's site, or within 2.5 Å of it. At −1, r²SCAN searched for a form that traps two further electrons on metals, of which one lies within 4.2 Å of that site or of the ion. Where there is none, or the level (+1/−1) lies over the conduction edge, it's a shallow donor as far as this search shows, and any such trap is at most metastable. Its starts had the ion at or beside its site, so that form and level are for an ion that has had no time to diffuse away. Parting into a neutral vacancy and a distant ion is often lower, and is estimated apart, where both were calculated. That adds the vacancy's formation energy to that of the added ion that is its cell's lowest in r²SCAN, with no interaction or barrier. Charge 0 wasn't searched, since all three traps of one electron that we tested gave it to the band in a larger cell. A hop moves the defect by over 1.5 Å, or changes which anions are bonded to each other. It keeps its charge all the way, and in r²SCAN has a barrier back of at least 0.15 eV. Ways on which the charge leaves for a band weren't aimed at, and don't count. A move of under 2.5 Å counts only if the ion both loses a metal and gains one. Changing places with an O was hardly searched. A hop may only cross the void that it's in, and leaving that can take several times as much, so the lowest doesn't show how mobile it is. Its hops were aimed at places between the film's atoms. Most leave its own site vacant, though an O may move in. Those by way of a second vacancy, which may be far lower, weren't searched. A hop's barrier is r²SCAN's highest saddle over the start, with no zero-point energy or correction for images. Where it has several, those within 0.1 eV of that one were tested too, and some lower ones, as where its prefactor is large. Its rate adds the waiting time over any of them that lengthens the wait by a quarter or more in some method. An untested one may still be the slowest. A rate is along that one way, and counts no time in any minimum but the start. A hop's end may fall further. A single hop may be undone, so these aren't the activation energies of diffusion. Climbing-image nudged elastic bands (NEBs) ran towards the likeliest neighbouring minima. A saddle was sought at each hump, and any that converged was relaxed down both sides, until saddles, or NEBs with no hump, joined the two ends, or a few rounds had run. The lowest hops found are given, with each sort of end in turn. Rates are from harmonic transition-state theory with quantum modes and no thermal expansion, times Skodje and Truhlar's tunnelling factor for a parabolic barrier. A prefactor is one saddle's rate divided by exp(−barrier/kT), so it includes the zero-point energy, which the barrier leaves out. Every method's rate has r²SCAN's prefactor, in which any other mode within 15 cm⁻¹ of zero counts as 15. The modes are the whole cell's, at the lower cutoff. Structures and charges are r²SCAN's. A way that was still unjoined after a few rounds of NEBs was dropped, unless those put it under every joined hop, in which case more were run. In, Ga and Zn count as bonded to O, F or N within 2.65, 2.35 and 2.5 Å, and to Cl within 0.35 more. Two anions are bonded within 2.1 Å, or 2.3 with Cl. A metal's count of O leaves out an added O₂. Its bond to O is broken or made if it passes that length by 0.15 Å on both sides.", "film's_making": "The film is modelled by 8 cubic, periodic and stoichiometric cells of 162 atoms, with no surface and no hydrogen of their own. A learned potential cooled each from a melt, at 30 K/ps from 1,900 to 700 K, at no pressure. Most compositions were cooled more slowly, but those like this one then tend to crystallise. r²SCAN relaxed the cells to zero pressure, though a cube keeps a shear stress of about 1 GPa, and aged them: it put a vacancy (neutral, and +2) or a proton at each O, or a hydride beside each metal atom, relaxed, undid that and relaxed again, and kept any form that was over 0.04 eV lower with no O–O or metal–metal bond. A wider search can still find lower ones. A sputtered or ALD film isn't made so, and its structure may differ.", "known_errors": "At 14 sites of seven such defects in two compositions, r²SCAN's search was repeated with about twice the starts and paths. Two, of F and Cl in an O's place, found lower starts and hadn't ended. Of the others' 14 lowest barriers, eight stayed within 0.05 eV, and six fell, by 3 to 23%, so a lower hop is often missed. Converged again in cells four times as large, in r²SCAN at the lower cutoff, 13 barriers moved by 0.06 eV (root mean square; 4% of their mean), and one of them by about 20%. Another, which moves 26 atoms, didn't converge there. At the same structures, 94 r²SCAN barriers, none of them O₂'s, differed in VASP by 0.05 eV (root mean square; 4% of their mean), and the oxide ion's by 9%. Against the RPA at the same structures, 131 barriers of F, Cl, N₂ and the oxide ion differed by 8% in r²SCAN, 4% in HSE06, 5% in DD-PBE0 and 14% in HISS (root mean squares, over their mean of 1.3 eV). These defects' prefactors weren't tested, and nor was the harmonic approximation.", "lab_check": "We know of no measured barrier or rate that is surely this defect's, so these values are unchecked.", "cell": {"atoms": "In18 Ga18 Zn36 O90", "side_Å": 12.61, "film's_density_g/cm³": 5.67}, "site": "cell 3, site 120 (InZn2), an O that was chosen at random, apart from its cell's others", "charges": [{"charge": "+1", "start": {"it_is": "a fluoride ion", "its_anions": [{"atom": "F", "its_metals_(and_how_many_O_each_has)": "Zn at 1.98 Å (3 O), In at 2.20 Å (5 O)", "Bader_charge_e": -0.79}]}, "search": "18 relaxations at neighbouring places, 19 NEBs and 18 saddles, some of which may be the same", "hops": [{"hop": "F moves to another place", "its_move_Å": 4.26, "its_metals": {"kept": "In", "lost": "Zn", "gained": "Zn2"}, "from_its_site_at_the_start_and_the_end_Å": [0.2, 4.1], "an_O_ends_within_1_Å_of_where_it_was": false, "saddles_on_the_way": 2, "film's_change": {"furthest_move": "F by 4.26 Å", "move_over_0.5_Å": "1 F, 2 Zn and 3 O", "bonds_broken": "1 In–O and 3 Zn–O", "bonds_made": "1 In–O and 4 Zn–O"}, "saddle": {"its_unstable_mode_moves_most": "F", "its_anions": [{"atom": "F", "its_metals_(and_how_many_O_each_has)": "In at 2.01 Å (4 O), Ga at 2.15 Å (4 O)", "Bader_charge_e": -0.78}], "atoms_within_3.5_Å_of_the_moving_F_xyz": "F 0.00 0.00 0.00; In -0.56 1.93 -0.14; Ga 0.40 -2.04 0.58; O 1.84 1.67 -0.45; O -0.28 -2.30 -1.07; O 2.17 -1.37 0.59; O -2.65 -0.52 0.09; O -0.54 -1.67 2.08; Ga 2.71 0.37 0.53; O -0.67 2.35 1.85; Zn 1.92 0.90 -2.30; Zn -2.31 -0.97 1.91; O 0.78 -0.57 -3.09; Ga 1.17 -2.15 -2.18; Zn -2.39 -2.32 -0.86", "imaginary_wavenumber_cm⁻¹": 58}, "end": {"it_is": "a fluoride ion", "its_anions": [{"atom": "F", "its_metals_(and_how_many_O_each_has)": "In at 2.16 Å (4 O), Zn at 2.28 Å (4 O), Zn at 2.43 Å (4 O)", "Bader_charge_e": -0.82}]}, "end_over_the_start_eV": {"r²SCAN": 1.09, "HSE06": 1.19, "DD-PBE0": 1.19, "HISS": 1.28, "HSE06, relaxed": 1.18}, "barrier_eV": {"r²SCAN": 2.05, "HSE06": 2.05, "DD-PBE0": 2.04, "HISS": 2.02, "HSE06, relaxed": 2.05}, "barrier's_range_across_methods": {"eV": 0.03, "percent_of_their_mean": 1}, "zero-point_change_eV": 0.03, "rates": {"100 °C": {"prefactor_THz": 1.8, "log10_of_the_rate_per_second": {"r²SCAN": -15.4, "HSE06": -15.4, "DD-PBE0": -15.3, "HISS": -15.0, "HSE06, relaxed": -15.4}, "range_in_decades": 0.4}, "250 °C": {"prefactor_THz": 2.2, "log10_of_the_rate_per_second": {"r²SCAN": -7.4, "HSE06": -7.4, "DD-PBE0": -7.3, "HISS": -7.1, "HSE06, relaxed": -7.4}, "range_in_decades": 0.3}, "400 °C": {"prefactor_THz": 2.4, "log10_of_the_rate_per_second": {"r²SCAN": -2.9, "HSE06": -2.9, "DD-PBE0": -2.9, "HISS": -2.7, "HSE06, relaxed": -3.0}, "range_in_decades": 0.2}}}], "barriers_of_the_other_hops_that_were_found,_in_r²SCAN_at_the_lower_cutoff_eV": [2.1, 2.43, 2.65, 2.81, 2.85, 2.89]}], "note_on_the_runs": "A run of rough relaxations has up to four, with the time of all and the steps of the longest.", "run_times": ["rough r²SCAN relaxations of a search, in our DFT code, 5 runs (162 atoms): 347 to 906 s each on 4 vCPUs (AMD EPYC).", "rough r²SCAN bands, with their saddles and descents, in our DFT code, 19 runs (162 atoms): 207 to 5,092 s each on 4 vCPUs (AMD EPYC, Intel Xeon).", "r²SCAN saddle search and single point, in our DFT code (162 atoms): 236 s on 8 vCPUs (AMD EPYC).", "single points in HSE06, DD-PBE0, HISS, with the search for lower states, in our DFT code, 2 runs (162 atoms): 819 to 821 s each on 16 vCPUs (AMD EPYC).", "HSE06 saddle search and single point, in our DFT code (162 atoms): 684 s on 16 vCPUs (AMD EPYC).", "r²SCAN relaxation and single point, in our DFT code (162 atoms): 315 s on 8 vCPUs (Intel Xeon).", "HSE06 relaxation and single point, in our DFT code (162 atoms): 427 s on 16 vCPUs (AMD EPYC).", "the whole cell's rough r²SCAN force constants, by finite differences, in our DFT code, 2 runs (162 atoms): 16,498 to 24,729 s each on 4 vCPUs (AMD EPYC, Intel Xeon)."]}